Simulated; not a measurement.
{"series": "Vacancies, alone or with a guest, diffusing along the (103)[010] symmetric tilt boundary of WSi2 (C11b)", "what_changes": "the moving element", "about": "These values are gathered from the members' own records, and the series may have further members that aren't given here. A pair of members is compared in the methods that have both. The methods disagree on it if two put it in opposite orders, each by more than any stated margin, and it's otherwise too close to tell if one is within that margin. Signs are counted likewise. A percentage is null where the mean size is within the margin. Agreement between methods doesn't show that they're right.", "quantities": [{"quantity": "migration barrier in the easiest direction, in eV", "methods_and_checks": ["r²SCAN forms and saddles in the DFT code, from a learned potential's search, with the other methods as single points on those structures, scaled to their own lattices. They're at 0 K, with one defect in a small periodic cell. Each migration barrier counts from the lowest state in its own cell, so a boundary that binds the mover can have a higher one than the crystal and still carry more. A migration barrier leaves out the cost of forming the defect. Antisites weren't sought beside a guest, while one of the host's own defects stands for any small group that was found with that atom less or more. Too few measurements could be compared to pass or fail our migration barriers in conducting compounds. The mean error of r²SCAN was 1.56 eV for 3 loosely measured activation energies of guests in films of TiN (205% of their size, with all of ours too high). Such measurements disagree widely, and a film may have open gaps between its grains."], "members": [{"member": "B in place of Si, with one Si vacancy", "r²SCAN": 1.62, "PBEsol": 1.44, "RPBE": 1.61}, {"member": "C in place of Si, with one Si vacancy", "r²SCAN": 2.23, "PBEsol": 2.09, "RPBE": 2.0}, {"member": "Al in place of Si, with one Si vacancy", "r²SCAN": 1.72, "PBEsol": 1.58, "RPBE": 1.52}, {"member": "the Si vacancy"}, {"member": "P in place of Si, with one Si vacancy", "r²SCAN": 1.68, "PBEsol": 1.65, "RPBE": 1.56}, {"member": "S in place of Si, with one Si vacancy", "r²SCAN": 1.95, "PBEsol": 1.83, "RPBE": 1.69}, {"member": "Cl in place of Si, with one Si vacancy", "r²SCAN": 2.7, "PBEsol": 2.39, "RPBE": 2.47}, {"member": "Cu in place of Si, with one Si vacancy", "r²SCAN": 1.94, "PBEsol": 1.78, "RPBE": 1.71}, {"member": "As in place of Si, with one Si vacancy", "r²SCAN": 1.76, "PBEsol": 1.63, "RPBE": 1.57}, {"member": "Sb in place of Si, with one Si vacancy", "r²SCAN": 1.83, "PBEsol": 1.64, "RPBE": 1.6}, {"member": "the W vacancy", "r²SCAN": 4.52, "PBEsol": 4.31, "RPBE": 4.05}]}, {"quantity": "segregation energy of the lowest state, in eV (negative where it's bound)", "methods_and_checks": ["r²SCAN forms and saddles in the DFT code, from a learned potential's search, with the other methods as single points on those structures, scaled to their own lattices. They're at 0 K, with one defect in a small periodic cell. Each migration barrier counts from the lowest state in its own cell, so a boundary that binds the mover can have a higher one than the crystal and still carry more. A migration barrier leaves out the cost of forming the defect. Antisites weren't sought beside a guest, while one of the host's own defects stands for any small group that was found with that atom less or more. Too few measurements could be compared to pass or fail our migration barriers in conducting compounds. The mean error of r²SCAN was 1.56 eV for 3 loosely measured activation energies of guests in films of TiN (205% of their size, with all of ours too high). Such measurements disagree widely, and a film may have open gaps between its grains. The perfect crystal's energy, from which a segregation energy counts, is corrected to a cell of 432 sites, by a method's own change there, or else by that of r²SCAN (or RPBE, for RPBE+D4). In MoSi2 and WSi2 a defect's energy can converge slowly with the cell's size. So a weak binding's sign may differ at a lower coverage. "], "members": [{"member": "B in place of Si, with one Si vacancy", "r²SCAN": -2.03, "PBEsol": -1.64, "RPBE": -1.74}, {"member": "C in place of Si, with one Si vacancy", "r²SCAN": -2.63, "PBEsol": -2.34, "RPBE": -2.32}, {"member": "Al in place of Si, with one Si vacancy", "r²SCAN": -1.5, "PBEsol": -1.36, "RPBE": -1.25}, {"member": "the Si vacancy", "r²SCAN": -1.24, "PBEsol": -1.14, "RPBE": -1.05}, {"member": "P in place of Si, with one Si vacancy", "r²SCAN": -1.24, "PBEsol": -1.13, "RPBE": -1.05}, {"member": "S in place of Si, with one Si vacancy", "r²SCAN": -1.23, "PBEsol": -1.12, "RPBE": -1.06}, {"member": "Cl in place of Si, with one Si vacancy", "r²SCAN": -1.64, "PBEsol": -1.68, "RPBE": -1.61}, {"member": "Cu in place of Si, with one Si vacancy", "r²SCAN": -2.46, "PBEsol": -2.24, "RPBE": -2.05}, {"member": "As in place of Si, with one Si vacancy", "r²SCAN": -1.23, "PBEsol": -1.11, "RPBE": -1.03}, {"member": "Sb in place of Si, with one Si vacancy", "r²SCAN": -1.2, "PBEsol": -1.07, "RPBE": -1.01}, {"member": "the W vacancy", "r²SCAN": -0.92, "PBEsol": -0.82, "RPBE": -0.78}], "agreement": {"margin": 0.05, "all methods": {"on_each_member's_sign": {"agree": 11, "disagree": 0}, "on_each_pair's_order": {"agree": 44, "disagree": 0, "too_close_to_tell": 11}}, "PBEsol against r²SCAN": {"on_each_member's_sign": {"agree": 11, "disagree": 0}, "on_each_pair's_order": {"agree": 44, "disagree": 0, "too_close_to_tell": 11}, "mean_difference": 0.152, "mean_absolute_difference_as_percent_of_the_mean_size": 10.1, "mean_absolute_difference_in_changes_between_members_as_percent_of_their_mean_size": 19.6}, "RPBE against r²SCAN": {"on_each_member's_sign": {"agree": 11, "disagree": 0}, "on_each_pair's_order": {"agree": 45, "disagree": 0, "too_close_to_tell": 10}, "mean_difference": 0.215, "mean_absolute_difference_as_percent_of_the_mean_size": 13.7, "mean_absolute_difference_in_changes_between_members_as_percent_of_their_mean_size": 18.0}}}, {"quantity": "migration barrier in the easiest direction less the perfect crystal's, in eV", "methods_and_checks": ["r²SCAN forms and saddles in the DFT code, from a learned potential's search, with the other methods as single points on those structures, scaled to their own lattices. They're at 0 K, with one defect in a small periodic cell. Each migration barrier counts from the lowest state in its own cell, so a boundary that binds the mover can have a higher one than the crystal and still carry more. A migration barrier leaves out the cost of forming the defect. Antisites weren't sought beside a guest, while one of the host's own defects stands for any small group that was found with that atom less or more. Too few measurements could be compared to pass or fail our migration barriers in conducting compounds. The mean error of r²SCAN was 1.56 eV for 3 loosely measured activation energies of guests in films of TiN (205% of their size, with all of ours too high). Such measurements disagree widely, and a film may have open gaps between its grains."], "members": [{"member": "B in place of Si, with one Si vacancy", "r²SCAN": 0.92, "PBEsol": 0.75, "RPBE": 0.97}, {"member": "C in place of Si, with one Si vacancy", "PBEsol": 0.17, "RPBE": 0.22}, {"member": "Al in place of Si, with one Si vacancy", "r²SCAN": 1.06, "PBEsol": 0.92, "RPBE": 0.9}, {"member": "the Si vacancy"}, {"member": "P in place of Si, with one Si vacancy", "r²SCAN": 0.71, "PBEsol": 0.69, "RPBE": 0.67}, {"member": "S in place of Si, with one Si vacancy", "r²SCAN": 0.67, "PBEsol": 0.61, "RPBE": 0.52}, {"member": "Cl in place of Si, with one Si vacancy", "r²SCAN": 1.14, "PBEsol": 1.03, "RPBE": 1.11}, {"member": "Cu in place of Si, with one Si vacancy", "r²SCAN": 1.37, "PBEsol": 1.14, "RPBE": 1.16}, {"member": "As in place of Si, with one Si vacancy", "r²SCAN": 0.76, "PBEsol": 0.64, "RPBE": 0.65}, {"member": "Sb in place of Si, with one Si vacancy", "r²SCAN": 0.77, "PBEsol": 0.58, "RPBE": 0.62}, {"member": "the W vacancy", "r²SCAN": -1.88, "PBEsol": -1.72, "RPBE": -1.69}]}, {"quantity": "activation energy of that mover's dilute flux in the easiest direction less the perfect crystal's, in eV (with the segregation energy counted)", "methods_and_checks": ["r²SCAN forms and saddles in the DFT code, from a learned potential's search, with the other methods as single points on those structures, scaled to their own lattices. They're at 0 K, with one defect in a small periodic cell. Each migration barrier counts from the lowest state in its own cell, so a boundary that binds the mover can have a higher one than the crystal and still carry more. A migration barrier leaves out the cost of forming the defect. Antisites weren't sought beside a guest, while one of the host's own defects stands for any small group that was found with that atom less or more. Too few measurements could be compared to pass or fail our migration barriers in conducting compounds. The mean error of r²SCAN was 1.56 eV for 3 loosely measured activation energies of guests in films of TiN (205% of their size, with all of ours too high). Such measurements disagree widely, and a film may have open gaps between its grains. The perfect crystal's energy, from which a segregation energy counts, is corrected to a cell of 432 sites, by a method's own change there, or else by that of r²SCAN (or RPBE, for RPBE+D4). In MoSi2 and WSi2 a defect's energy can converge slowly with the cell's size. So a weak binding's sign may differ at a lower coverage. "], "members": [{"member": "B in place of Si, with one Si vacancy", "r²SCAN": -1.11, "PBEsol": -0.89, "RPBE": -0.77}, {"member": "C in place of Si, with one Si vacancy", "r²SCAN": -2.12, "PBEsol": -2.17, "RPBE": -2.1}, {"member": "Al in place of Si, with one Si vacancy", "r²SCAN": -0.45, "PBEsol": -0.44, "RPBE": -0.35}, {"member": "the Si vacancy", "r²SCAN": -0.75, "PBEsol": -0.73, "RPBE": -0.59}, {"member": "P in place of Si, with one Si vacancy", "r²SCAN": -0.54, "PBEsol": -0.44, "RPBE": -0.38}, {"member": "S in place of Si, with one Si vacancy", "r²SCAN": -0.56, "PBEsol": -0.51, "RPBE": -0.53}, {"member": "Cl in place of Si, with one Si vacancy", "PBEsol": -0.65}, {"member": "Cu in place of Si, with one Si vacancy", "PBEsol": -1.11, "RPBE": -0.9}, {"member": "As in place of Si, with one Si vacancy", "r²SCAN": -0.47, "PBEsol": -0.47, "RPBE": -0.38}, {"member": "Sb in place of Si, with one Si vacancy", "r²SCAN": -0.43, "PBEsol": -0.49, "RPBE": -0.38}, {"member": "the W vacancy", "r²SCAN": -2.79, "PBEsol": -2.54, "RPBE": -2.47}]}]}